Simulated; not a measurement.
{"series": "Adsorption of the compounds MF6 on hydroxylated monoclinic HfO₂(-111), with 2.3 terminal OH, 2.3 bridging OH and 2.3 H₂O per nm²", "what_changes": "the central atom M", "about": "These values are gathered from the members' own records, and the series may have further members that aren't given here. A pair of members is compared in the methods that have both. The methods disagree on it if two put it in opposite orders, each by more than any stated margin, and it's otherwise too close to tell if one is within that margin. Signs are counted likewise. A percentage is null where the mean size is within the margin. Agreement between methods doesn't show that they're right.", "quantities": [{"quantity": "adsorption energy, in eV", "methods_and_checks": ["Plane-wave PAW DFT, with one adsorbate in a periodic slab's cell. A learned potential proposed the poses, r²SCAN+rVV10 relaxed the best, and the other functionals took its lowest structure, which they relaxed again on metals and left as it was elsewhere, so another form may be lower in them. Each value is for the lowest structure found in which the adsorbate stays whole, counted from the clean slab and the free adsorbate, and is negative for binding. A member that reacted in every start, or in effect in its lowest structure, is missing. Reactions weren't searched for and no barrier was calculated, so a member with no remark on a lower product may be only metastable too. Members can also differ in their cell, as each one's coverage shows, and unlike surfaces in their slab's thickness and in how fully they're ended."], "members": [{"member": "SF6", "note": "0.8 per nm²; F partly bonded to the surface's Hf at 2.90 Å; its class is unchecked against measurements", "r²SCAN+rVV10": -0.38, "rev-vdW-DF2": -0.23, "RPBE-D3": -0.22, "HSE06-D3": -0.33, "ωB97M-V": -0.36}, {"member": "MoF6", "note": "0.8 per nm²; Mo bonded to the surface's O at 1.92 Å, hydrogen-bonded, with 1 Hf–O bond of the slab opened; its class is unchecked against measurements", "r²SCAN+rVV10": -2.67, "rev-vdW-DF2": -1.86, "RPBE-D3": -1.22, "HSE06-D3": -2.37, "ωB97M-V": -2.56}, {"member": "WF6", "note": "0.8 per nm²; W bonded to the surface's O at 1.95 Å, hydrogen-bonded, with 1 Hf–O bond of the slab opened; its class is unchecked against measurements", "r²SCAN+rVV10": -2.77, "rev-vdW-DF2": -1.97, "RPBE-D3": -1.28, "HSE06-D3": -2.58, "ωB97M-V": -2.72}], "agreement": {"margin": 0.05, "all methods": {"on_each_member's_sign": {"agree": 3, "disagree": 0}, "on_each_pair's_order": {"agree": 3, "disagree": 0}}, "rev-vdW-DF2 against r²SCAN+rVV10": {"on_each_member's_sign": {"agree": 3, "disagree": 0}, "on_each_pair's_order": {"agree": 3, "disagree": 0}, "mean_difference": 0.587, "mean_absolute_difference_as_percent_of_the_mean_size": 30.2, "mean_absolute_difference_in_changes_between_members_as_percent_of_their_mean_size": 27.6}, "RPBE-D3 against r²SCAN+rVV10": {"on_each_member's_sign": {"agree": 3, "disagree": 0}, "on_each_pair's_order": {"agree": 3, "disagree": 0}, "mean_difference": 1.03, "mean_absolute_difference_as_percent_of_the_mean_size": 53.3, "mean_absolute_difference_in_changes_between_members_as_percent_of_their_mean_size": 55.6}, "HSE06-D3 against r²SCAN+rVV10": {"on_each_member's_sign": {"agree": 3, "disagree": 0}, "on_each_pair's_order": {"agree": 3, "disagree": 0}, "mean_difference": 0.18, "mean_absolute_difference_as_percent_of_the_mean_size": 9.3, "mean_absolute_difference_in_changes_between_members_as_percent_of_their_mean_size": 10.5}, "ωB97M-V against r²SCAN+rVV10": {"on_each_member's_sign": {"agree": 3, "disagree": 0}, "on_each_pair's_order": {"agree": 3, "disagree": 0}, "mean_difference": 0.06, "mean_absolute_difference_as_percent_of_the_mean_size": 3.1, "mean_absolute_difference_in_changes_between_members_as_percent_of_their_mean_size": 3.8}}}]}